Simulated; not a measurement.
{"property": "segregation of a dopant, solute or vacancy to a planar fault", "host": "Al3Sc", "host_structure": "L1₂", "fault": "antiphase boundary on (1 1 1), with a shift of 1/2[1 -1 0]", "guest": "Ru on a site of Sc", "series": ["Guests on sites of Sc at the antiphase boundary on (1 1 1), with a shift of 1/2[1 -1 0] in L1₂ Al3Sc"], "definition": "A segregation energy is that of the cell with the guest at a site, less that with it at the reference, 10.6 Å from the fault's middle. A negative one means that the fault binds the guest.", "method": "r²SCAN in VASP 6.6.1, with plane waves and PAW, in a fixed periodic cell of 120 sites, in which the faults lie 24 Å apart and the guest 10.0 Å from its images. The learned potential PET-MAD, which knows no charge, relaxed 15 starts, with the guest or its neighbours pushed off each site. r²SCAN relaxed every atom, from each ideal site and from a form off it, with no shake to break a start's symmetry. It took the PAW files Sc_sv, Al and Ru_pv, and our own optimiser moved the atoms. Any Bader charges are critic2's, on VASP's grid, and any moments are within the PAW spheres. The plane waves had a cutoff of 350 eV, with Gaussian smearing of 0.2 eV, and energies are taken to zero width. It was relaxed on 3×3×1 k-points, and its energy is on 7×7×2. Each final structure was run with and without spin, on the coarser mesh, and the lower state kept. PBEsol and RPBE repeated the main sites as single points on r²SCAN's structures, at 350 and 350 eV. The structures were scaled by 0.997 for PBEsol and 1.012 for RPBE, which brings the pure host to that functional's own volume. There is no spin–orbit coupling, and no vibration or temperature. Neighbours are listed out to 3.52 Å, or to 1.22 times the nearest one's distance if that is more. The clean fault's and the perfect crystal's values are from smaller cells, with their own meshes and cutoffs.", "known_errors": "These segregation energies haven't been checked against measurements. Wider or longer cells, or denser k-meshes, moved the energies of ten substitutional solutes in nonmagnetic elemental metals by 0.005 eV (5%) on average, and at most by 0.02. Larger cells weren't tried in compounds. A search with three times the starts and no symmetry changed one of 13 cases drawn at random, none of them an interstitial, by over 0.01 eV. That was Ni in TiN, by 0.06, which can leave its site in several directions. A metal's expansion is an estimate, corrected by the finer mesh's stress and a guessed stiffness, and can differ by 0.05 Å from its relaxed structure's. Any checks and tests that are quoted were made in another program, our DFT code, on like cells. On six nonmagnetic solutes in metals, the two programs' segregation energies differed on average by 0.005 eV (6%) in r²SCAN, and 0.006 (9%) in PBEsol and RPBE.", "doubts": ["Some of these results are doubtful; see the notes after them."], "segregation_energy_on_the_site_nearest_the_fault's_middle_eV": {"r2SCAN": -1.0, "PBEsol": -0.922, "RPBE": -0.808}, "agreement": "The methods agree on the sign. They span 0.192, or 21% of their mean size.", "sites": [{"height_ang": -1.25, "segregation_energy_eV": {"r2SCAN": -1.0, "PBEsol": -0.922, "RPBE": -0.808}, "r2SCAN": {"without_the_guest": {"neighbours_ang": "1 Al at 2.818, 2 Al at 2.831, 4 Al at 2.893, 2 Al at 2.900, 2 Al at 3.034, 1 Sc at 3.127"}, "neighbours_ang": "1 Al at 2.556, 2 Al at 2.582, 2 Al at 2.782, 2 Al at 2.828, 2 Al at 2.852, 1 Al at 3.217, 1 Al at 3.222, 1 Sc at 3.294", "move_off_the_site_ang": 0.26, "bader_charge_e": -2.8, "segregation_on_the_coarser_mesh_eV": -1.001}}, {"height_ang": -3.52, "segregation_energy_eV": {"r2SCAN": -0.107, "PBEsol": -0.142, "RPBE": -0.124}, "r2SCAN": {"without_the_guest": {"neighbours_ang": "6 Al at 2.889, 3 Al at 2.907, 1 Al at 2.929, 2 Al at 2.984"}, "neighbours_ang": "2 Al at 2.526, 1 Al at 2.554, 2 Al at 2.776, 2 Al at 2.820, 2 Al at 2.862, 1 Al at 3.178, 2 Al at 3.333", "move_off_the_site_ang": 0.48, "bader_charge_e": -2.7, "segregation_on_the_coarser_mesh_eV": -0.096}}, {"height_ang": -5.89, "segregation_energy_eV": {"r2SCAN": 0.034}, "r2SCAN": {"without_the_guest": {"neighbours_ang": "1 Al at 2.879, 8 Al at 2.889, 3 Al at 2.902"}, "neighbours_ang": "1 Al at 2.443, 2 Al at 2.606, 2 Al at 2.615, 1 Al at 2.811, 1 Al at 2.819, 1 Al at 3.058, 1 Al at 3.063, 1 Al at 3.104, 1 Al at 3.109, 1 Al at 3.393", "move_off_the_site_ang": 0.53, "bader_charge_e": -2.9, "segregation_on_the_coarser_mesh_eV": 0.024}}, {"height_ang": -8.27, "segregation_energy_eV": {"r2SCAN": -0.129}, "r2SCAN": {"without_the_guest": {"neighbours_ang": "3 Al at 2.883, 6 Al at 2.889, 3 Al at 2.899"}, "neighbours_ang": "2 Al at 2.522, 1 Al at 2.587, 2 Al at 2.712, 2 Al at 2.816, 2 Al at 2.895, 1 Al at 3.111, 2 Al at 3.219", "move_off_the_site_ang": 0.46, "bader_charge_e": -2.8, "segregation_on_the_coarser_mesh_eV": -0.142}}, {"height_ang": -10.63, "role": "the reference", "stands_at_eV": 0.0, "r2SCAN": {"without_the_guest": {"neighbours_ang": "10 Al at 2.890, 2 Al at 2.895"}, "neighbours_ang": "2 Al at 2.517, 1 Al at 2.537, 2 Al at 2.793, 2 Al at 2.819, 2 Al at 2.845, 1 Al at 3.199, 2 Al at 3.229", "move_off_the_site_ang": 0.48, "bader_charge_e": -2.8}}], "change_in_the_fault's_energy_for_each_percent_of_those_sites_mJ_per_m2": {"about": "It's an estimate for dilute guests spread at random, with no segregation. One part sums the energies on the 6 atomic planes of Sc nearest the fault, and is uncertain by about 4.3, from the reference alone. The other is from the fault's own stress, as each per cent changes the lattice by −0.039%, taken as alike along all axes.", "r2SCAN": -11.8, "its_parts": {"from_the_sites": -11.9, "from_the_lattice": 0.1}}, "relaxation_volume_at_the_reference_from_the_cell's_pressure_r2SCAN_ang3": -8.1, "clean_fault_r2SCAN": {"energy_mJ_per_m2": 604, "expansion_along_the_normal_ang": 0.19, "volume_for_each_site_ang3": 17.21}, "perfect_crystal_r2SCAN": {"space_group": "Pm-3m (221)", "unstrained_cell_to_which_the_indices_refer": {"a_ang": 4.086, "b_ang": 4.086, "c_ang": 4.086, "alpha": 90.0, "beta": 90.0, "gamma": 90.0}, "bulk_modulus_at_fixed_shape_and_sites_GPa": 94}, "structures_r2SCAN": {"about": "The atoms are those nearest the guest, in Å from it, with z along the fault's normal.", "cell_ang": [[8.668, -5.004, 0.0], [0.0, 10.009, 0.0], [-1.323, -0.764, 23.809]], "at_a_height_of_-1.25_ang": ["Ru 0.000 0.000 0.000", "Al 1.410 0.817 -1.970", "Al -1.461 0.805 -1.971", "Al -0.036 -1.666 -1.973", "Al 1.353 -2.387 0.452", "Al -1.393 2.367 0.453", "Al 2.792 0.001 0.446", "Al 1.394 2.421 0.447", "Al -1.410 -2.436 0.449", "Al -2.817 0.000 0.448", "Al 1.482 -0.782 2.746", "Al 0.061 1.681 2.748", "Sc -1.345 -0.773 2.905", "Sc 2.873 -1.704 -2.000", "Sc -0.043 3.346 -2.000", "Sc -2.952 -1.701 -1.989", "Al 0.077 -3.324 2.790", "Al -2.843 1.734 2.789", "Al 2.963 1.714 2.777", "Al 1.400 -0.852 -4.352", "Al -0.042 1.644 -4.351", "Al -1.476 -0.848 -4.344", "Al 4.270 0.813 -1.981", "Al 2.836 3.296 -1.982", "Al 1.381 -4.169 -1.987", "Al -2.922 3.285 -1.987", "Al 4.305 2.488 0.413", "Al -0.014 -5.014 0.457", "Al -4.353 2.500 0.456", "Al -2.810 -3.278 2.746"], "at_the_reference": ["Ru 0.000 0.000 0.000", "Al 0.029 -1.650 -1.900", "Al -1.415 0.850 -1.900", "Al 1.464 0.845 -1.891", "Al -1.351 -2.396 0.487", "Al -2.750 0.028 0.487", "Al 1.406 -2.395 0.487", "Al -1.371 2.415 0.487", "Al 1.425 2.413 0.488", "Al 2.802 0.027 0.488", "Al -1.364 -0.788 2.784", "Al 1.420 -0.786 2.792", "Al 0.029 1.623 2.792", "Sc -2.884 -1.665 -1.883", "Sc 2.940 -1.665 -1.882", "Sc 0.028 3.378 -1.882", "Sc 0.025 -3.372 2.849", "Sc -2.908 1.708 2.849", "Sc 2.960 1.709 2.849", "Al -1.423 -0.822 -4.250", "Al 1.483 -0.821 -4.250", "Al 0.031 1.695 -4.250", "Al 1.464 -4.143 -1.865", "Al -2.856 3.339 -1.865", "Al 4.345 0.854 -1.864", "Al 2.912 3.336 -1.864", "Al -4.301 -2.483 0.484", "Al 0.029 -4.992 0.482", "Al -4.308 2.521 0.482", "Al -2.846 -3.306 2.831"]}, "notes_on_the_results": {"doubts": ["The two farthest sites differ by 0.129 eV, or 13% of the largest energy near the fault, so the reference is that uncertain.", "The guest lies 0.48 Å off its site at the reference, and not every direction was tried at each site. "]}, "run_times": ["r²SCAN relaxation of the perfect crystal, in VASP (4 atoms): 449 s on 16 vCPUs (AMD EPYC).", "a search of a boundary's structures on the learned potential PET-MAD (40 atoms): 44 s on 16 vCPUs (AMD EPYC).", "r²SCAN relaxation of a fault, with single points of it and of the perfect crystal, in VASP (40 atoms): 6,712 s on 32 vCPUs (AMD EPYC).", "a search of a guest's sites and forms on the learned potential PET-MAD (120 atoms): 57 s on 16 vCPUs (AMD EPYC).", "r²SCAN runs of the wide cell without a guest, in VASP, 2 runs (120 atoms): 4,545 to 8,049 s each on 32 vCPUs (AMD EPYC, Intel Xeon).", "r²SCAN relaxation and single point of a guest at one site, in VASP, 10 runs (120 atoms): 8,075 to 17,077 s each on 32 vCPUs (AMD EPYC, Intel Xeon).", "PBEsol search for the perfect crystal's volume, in VASP (4 atoms): 79 s on 16 vCPUs (AMD EPYC).", "PBEsol single points on r²SCAN's structures, in VASP, 3 runs (120 atoms): 2,860 to 5,983 s each on 32 vCPUs (AMD EPYC).", "RPBE search for the perfect crystal's volume, in VASP (4 atoms): 104 s on 16 vCPUs (AMD EPYC).", "RPBE single points on r²SCAN's structures, in VASP, 3 runs (120 atoms): 2,306 to 5,054 s each on 32 vCPUs (AMD EPYC, Intel Xeon)."]}